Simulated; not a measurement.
{"property": "wetting of a surface by a metal: the energies of its first pseudomorphic layers", "metal": "Al", "substrate": "Pt(110)", "series": ["Whole layers on Pt(110), by the metal", "Whole layers of Al, by the substrate"], "slab": "The slab was cut from the bulk crystal, and its lowest 3 atoms are held. Its cell has 11 atoms.", "method": "Plane-wave PAW DFT, with a dipole correction, a 17×12 k-mesh shifted off Γ and 0.15 eV of Gaussian smearing, from which the energies are extrapolated to none. r²SCAN+rVV10 (cutoff 570 eV) chose the structures. PBEsol (420 eV), rev-vdW-DF2 (420 eV) and RPBE (420 eV) relaxed those again wherever they give a value, with no wider search. Each of these has its own lattice constant. In the DFT code each final energy had a search for lower electronic states with collinear spins, which doesn't try every magnetic order. There is no spin–orbit, zero-point or thermal term, and no vibrations were calculated. The free atom is in each method's lowest state, which needn't be the real atom's.", "search": "Each layer has one atom in the face's smallest cell. It was relaxed from each deep hollow of the best stack so far. The stacks of two and three were also built whole on the clean slab, with each layer in either of its two deepest places, and relaxed. Each method then relaxed the best again from a shifted start with no symmetry, while the other places may be saddles. The buried layer began as the first, with its atom and the substrate's top one swapped. The face's smallest cell allows nothing with a longer period, such as a slightly denser or looser layer, a dislocation, a ripple, or an alloy or antiferromagnetic order within a layer, any of which could lie lower. The clean face is unreconstructed too, which favours wetting where the real one reconstructs.", "definitions": "A layer's energy is the best stack's with it less the best without it, for each atom, over the unstrained bulk metal. If the first is negative, a whole layer is lower than large islands on this bare surface, so the metal wets it in equilibrium. If it's positive, this pseudomorphic layer alone doesn't wet.", "known_errors": "This method missed our own mark against measurements. In r²SCAN+rVV10 the first layer's sign gave the observed growth in 29 of 35 pairs, and wrongly said 'wets' in 1 and 'does not wet' in 5, while guessing that metals alone are wetted gets 29. Most of the latter misses are cobalt's. Real growth needn't be in equilibrium, and no nitride or carbide was among those pairs. On twelve of their own faces, metals' layers, which should be zero, were within 0.04 eV of it (about 1% of their cohesive energies). The smallest cell can hold a layer that isn't stable. ", "doubts": ["Some of these results are doubtful; see the notes after them."], "layers'_energies_over_the_bulk_metal_eV": {"layer 1": {"r²SCAN+rVV10": -2.61, "PBEsol": -2.46, "rev-vdW-DF2": -2.44, "RPBE": -2.23}, "layer 2": {"r²SCAN+rVV10": 0.09, "PBEsol": 0.07, "rev-vdW-DF2": 0.04, "RPBE": 0.12}, "layer 3": {"r²SCAN+rVV10": -0.33, "PBEsol": -0.27, "rev-vdW-DF2": -0.29, "RPBE": -0.29}}, "agreement_on_the_sign": {"layer 1": "all 4 methods agree", "layer 2": "too close to tell, as a value is within 0.04 eV of zero", "layer 3": "all 4 methods agree"}, "first_layer's_change_of_the_surface_energy_J_per_m2": {"r²SCAN+rVV10": -3.84, "PBEsol": -3.63, "rev-vdW-DF2": -3.53, "RPBE": -3.17}, "first_layer's_binding_against_free_atoms_eV": {"r²SCAN+rVV10": 6.35, "PBEsol": 6.27, "rev-vdW-DF2": 5.79, "RPBE": 5.39}, "first_layer_buried_under_the_substrate's_top_layer_over_lying_on_it_eV": {"r²SCAN+rVV10": 0.14, "PBEsol": 0.12, "rev-vdW-DF2": 0.08, "RPBE": -0.06}, "free_atom's_unpaired_electrons": {"r²SCAN+rVV10": 1.0, "PBEsol": 1.0, "rev-vdW-DF2": 1.0, "RPBE": 1.0}, "bulk_metal_cohesive_energy_eV": {"r²SCAN+rVV10": 3.74, "PBEsol": 3.81, "rev-vdW-DF2": 3.35, "RPBE": 3.16}, "in_r²SCAN+rVV10": {"surface_cell_ang": [[2.776, 0.0], [0.0, 3.926]], "bulk_metal": "fcc, with a = 3.990 Å", "principal_strains_of_the_layers_percent": {"against its own fcc (110)": [-1.6, -1.6]}, "clean_slab": {"work_function_eV": 5.38}, "with 1 layer": {"neighbours_beneath_from_the_first_layer_up": ["1 Pt at 2.46 Å and 4 Pt at 2.52 Å, and straight above Pt at a depth of 2.46 Å"], "bader_charges_from_the_first_layer_up_e": [1.96], "Hirshfeld_moments_from_the_first_layer_up_muB": [0.0], "work_function_eV": 3.91, "atoms_ang": ["Pt 0.000 0.000 2.000", "Pt 1.388 1.963 3.388", "Pt 0.000 0.000 4.776", "Pt 1.388 1.963 6.180", "Pt 0.000 0.000 7.556", "Pt 1.388 1.963 8.947", "Pt 0.000 0.000 10.346", "Pt 1.388 1.963 11.730", "Pt 0.000 0.000 13.165", "Pt 1.388 1.963 14.540", "Pt 0.001 0.000 16.241", "Al 1.390 1.962 16.997"]}, "with 2 layers": {"neighbours_beneath_from_the_first_layer_up": ["1 Pt at 2.55 Å and 4 Pt at 2.59 Å, and straight above Pt at a depth of 2.55 Å", "1 Pt at 2.60 Å and 4 Al at 2.91 Å, and straight above Pt at a depth of 2.60 Å"], "bader_charges_from_the_first_layer_up_e": [1.77, 0.52], "Hirshfeld_moments_from_the_first_layer_up_muB": [0.0, 0.0], "work_function_eV": 4.47, "atoms_ang": ["Pt 0.000 0.000 2.000", "Pt 1.388 1.963 3.388", "Pt 0.000 0.000 4.776", "Pt 1.388 1.963 6.180", "Pt 0.000 0.000 7.554", "Pt 1.388 1.963 8.949", "Pt 0.000 0.000 10.342", "Pt 1.387 1.963 11.730", "Pt -0.001 0.000 13.154", "Pt 1.387 1.963 14.533", "Pt -0.001 0.000 16.127", "Al 1.387 1.963 17.080", "Al 2.775 3.926 18.726"]}, "with 3 layers": {"neighbours_beneath_from_the_first_layer_up": ["1 Pt at 2.53 Å and 4 Pt at 2.57 Å, and straight above Pt at a depth of 2.53 Å", "1 Pt at 2.51 Å and 4 Al at 2.89 Å, and straight above Pt at a depth of 2.51 Å", "4 Al at 2.72 Å and 1 Al at 2.88 Å, and straight above Al at a depth of 2.88 Å"], "bader_charges_from_the_first_layer_up_e": [1.83, 0.68, -0.2], "Hirshfeld_moments_from_the_first_layer_up_muB": [0.0, 0.0, 0.0], "work_function_eV": 4.32, "atoms_ang": ["Pt 0.000 0.000 2.000", "Pt 1.388 1.963 3.388", "Pt 0.000 0.000 4.776", "Pt 1.388 1.963 6.179", "Pt 0.000 0.000 7.554", "Pt 1.388 1.963 8.948", "Pt 0.000 0.000 10.340", "Pt 1.388 1.963 11.730", "Pt 0.000 0.000 13.150", "Pt 1.388 1.963 14.530", "Pt 0.000 0.000 16.146", "Al 1.387 1.963 17.056", "Al 2.775 3.926 18.660", "Al 4.163 5.889 19.941"]}, "with the buried layer": {"top_atoms_ang": ["Pt 0.001 0.049 13.136", "Pt 1.389 2.040 14.480", "Al 0.001 -0.631 16.155", "Pt 1.389 1.222 17.083"]}}, "notes_on_the_results": {"doubts": ["The program questioned the state or energy of the stack of 1 in r²SCAN+rVV10 (unconfirmed_state), the stack of 1 in RPBE (unconfirmed_state), the stack of 2 in r²SCAN+rVV10 (unconfirmed_state) and the stack of 3 in r²SCAN+rVV10 (unconfirmed_state).", "The clean slab is magnetic in r²SCAN+rVV10, which may be an artefact, and the energies there include whatever of that magnetism the metal quenches.", "Under the stack of 1 an atom of the substrate moved by 0.5 Å in r²SCAN+rVV10, 0.5 Å in PBEsol, 0.5 Å in rev-vdW-DF2 and 0.5 Å in RPBE, so the energy there includes a change of the substrate itself.", "Under the stack of 3 an atom of the substrate moved by 0.4 Å in RPBE, so the energy there includes a change of the substrate itself."]}, "run_times": ["r²SCAN+rVV10 relaxation of a bulk metal in the DFT code, 2 runs (1 atoms): 8 to 10 s each on 8 vCPUs (AMD EPYC).", "r²SCAN+rVV10 relaxation of a clean slab (11 atoms): 303 s on 16 vCPUs (AMD EPYC).", "r²SCAN+rVV10 relaxation of whole layers, with the search for lower states, in the DFT code, 18 runs (12 to 14 atoms): 458 to 2,587 s each on 8 vCPUs (AMD EPYC, Intel Xeon).", "r²SCAN+rVV10 relaxation of whole layers from a shifted start, with no symmetry, in the DFT code, 4 runs (12 to 14 atoms): 267 to 450 s each on 8 vCPUs (AMD EPYC).", "PBEsol relaxation of a bulk metal in the DFT code, 2 runs (1 atoms): 5 to 7 s each on 8 vCPUs (AMD EPYC).", "PBEsol relaxation of a clean slab (11 atoms): 15 s on 16 vCPUs (AMD EPYC).", "PBEsol relaxation of whole layers, with the search for lower states, in the DFT code, 4 runs (12 to 14 atoms): 164 to 241 s each on 8 vCPUs (AMD EPYC).", "PBEsol relaxation of whole layers from a shifted start, with no symmetry, in the DFT code, 4 runs (12 to 14 atoms): 91 to 112 s each on 8 vCPUs (AMD EPYC).", "rev-vdW-DF2 relaxation of a bulk metal in the DFT code, 2 runs (1 atoms): 6 to 9 s each on 8 vCPUs (AMD EPYC).", "rev-vdW-DF2 relaxation of a clean slab (11 atoms): 21 s on 16 vCPUs (AMD EPYC).", "rev-vdW-DF2 relaxation of whole layers, with the search for lower states, in the DFT code, 4 runs (12 to 14 atoms): 183 to 284 s each on 8 vCPUs (AMD EPYC).", "rev-vdW-DF2 relaxation of whole layers from a shifted start, with no symmetry, in the DFT code, 4 runs (12 to 14 atoms): 82 to 122 s each on 8 vCPUs (AMD EPYC).", "RPBE relaxation of a bulk metal in the DFT code, 2 runs (1 atoms): 6 to 8 s each on 8 vCPUs (AMD EPYC).", "RPBE relaxation of a clean slab (11 atoms): 15 s on 16 vCPUs (AMD EPYC).", "RPBE relaxation of whole layers, with the search for lower states, in the DFT code, 4 runs (12 to 14 atoms): 232 to 347 s each on 8 vCPUs (AMD EPYC).", "RPBE relaxation of whole layers from a shifted start, with no symmetry, in the DFT code, 4 runs (12 to 14 atoms): 54 to 98 s each on 8 vCPUs (AMD EPYC).", "r²SCAN+rVV10 single point of a clean slab, with the search for lower states, in the DFT code (11 atoms): 325 s on 16 vCPUs (AMD EPYC).", "r²SCAN+rVV10 states of a free atom in the DFT code (1 atoms): 332 s on 8 vCPUs (AMD EPYC).", "PBEsol single point of a clean slab, with the search for lower states, in the DFT code (11 atoms): 51 s on 16 vCPUs (AMD EPYC).", "PBEsol states of a free atom in the DFT code (1 atoms): 65 s on 8 vCPUs (AMD EPYC).", "rev-vdW-DF2 single point of a clean slab, with the search for lower states, in the DFT code (11 atoms): 60 s on 16 vCPUs (AMD EPYC).", "rev-vdW-DF2 states of a free atom in the DFT code (1 atoms): 147 s on 8 vCPUs (AMD EPYC).", "RPBE single point of a clean slab, with the search for lower states, in the DFT code (11 atoms): 60 s on 16 vCPUs (AMD EPYC).", "RPBE states of a free atom in the DFT code (1 atoms): 41 s on 8 vCPUs (AMD EPYC)."]}